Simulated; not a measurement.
{"property": "binding of a point defect to a dislocation", "host": "Zr", "host_structure": "hcp", "dislocation": "prismatic ⟨a⟩ edge dislocation", "burgers_vector": "1/3⟨11-20⟩, 3.18 Å long", "line": "[0001]", "glide_plane": "{1-100}", "defect": "Sc in place of Zr", "series": ["Substitutes for Zr, and its vacancy, at the prismatic ⟨a⟩ edge dislocation in Zr, by defect", "Sc in place of Zr at the dislocations of Zr, by dislocation", "Substitutional Sc at the prismatic ⟨a⟩ edge dislocation in hcp elements, by host"], "definition": "The defect's energy in the perfect crystal less that at its best place found at the core, each over the same cell without it, so that a positive value means attraction. The defect is defined by the atoms added and removed, and may take any shape.", "cell": "A periodic cell of 648 atoms, 10.2 Å long along the line, has two straight dislocations of opposite sign. Each lies 25 Å from the nearest other, and the cell was strained to cancel its mean normal stresses across the line, which leaves shear stresses of up to 0.1 GPa. Like dislocations repeat every 43 Å on a glide plane, which makes a split or spread core narrower than a lone one. One dislocation takes the defect.", "method": "Plane-wave PAW DFT in our DFT code, at 0 K, with no vibrations or spin–orbit coupling. Every run has a cutoff of 330 eV (the middle of its fade, and below the program's default for many elements) and Gaussian smearing of 0.25 eV. PBEsol relaxed the structures, at its own lattice. The values in r²SCAN and RPBE are single points on those, scaled to each one's own volume. Each supercell's energy follows our DFT code's search for lower electronic states, magnetic ones included. The reference is a perfect supercell of 256 atoms with the same length along the line. Forces are under 0.02 eV/Å, with the atoms over 13 Å across the line from the defect held, on a 1×1×2 k-mesh that is shifted by a quarter step. Half-shifted meshes of 2×2×6 and 3×3×6 in the two cells, run from the same moments with no new search, change PBEsol's binding by +0.01 eV, which is added to each method's value. They also decide between places within 0.08 eV.", "search": "At the core the learned potential PET-MAD made 47 relaxations, from unlike sites and from random leaps. DFT relaxed 5 structures: the lowest of those and some sites picked for their strain or bonding. The perfect crystal was searched likewise, with 1 in DFT.", "known_errors": "This kind of calculation narrowly missed its check against measurements. r²SCAN gave 9 of 13 bindings within a factor of 1.5 (median error 18%), while H in Al, N in Fe, O in Ta and Ag in Al were 36 to 70% too weak. Differences between like cases had 13 of 16 signs right, but a median error of 53%, where 50% was allowed. That covers only the hosts Al, Fe, Ni, Cu, Ag, Ta and W. In a test with embedded-atom potentials, this cell bound a vacancy 27% more strongly in Mg and 57% more strongly in Zr than a cell over twice as wide. In 5 DFT repeats, a line at least half as long again changed the binding by 0.015 eV (3%) on average. In 11 random cases, a search twice as wide and from another seed changed none by over 0.03 eV (3%). On nine bindings in Al, Cu, Mo and W, eight of them in smaller cells, r²SCAN in VASP differed by 0.012 eV (2%) on average, and by at most 0.035 eV (9%). On 27 in Al, Nb and Ta it differed by 0.029 eV (4%) on average, and most for Fe, whose moments differed too: by 0.12 eV (14%) in Ta, and by 0.23 eV in Nb, where our DFT code found no binding. In 58 tests of r²SCAN, PBEsol and RPBE on small cells, these settings gave forces within 0.5% of those at 600 eV with the default cores.", "doubts": ["Some of these results are doubtful; see the notes after them."], "binding_energy_eV": {"PBEsol": 0.0, "r²SCAN": 0.0, "RPBE": 0.01}, "agreement": "At least one is within 0.03 eV of zero, so the sign is unsure. They span 0.01 eV, or 300% of their mean size.", "by_place": {"about": "PBEsol's binding at each unlike place that it relaxed, on the relaxations' mesh, plus the finer meshes' change of the best place's binding. So the other rows can be 0.1 eV off.", "columns": ["x from the core's middle (Å)", "y", "the clean site's volume (% over the crystal's)", "nearest atoms", "binding (eV)"], "rows": [[-0.6, 4.3, 3.7, "12 Zr at 3.08–3.31 Å", 0.0], [19.3, 2.9, 0.0, "12 Zr at 3.15–3.24 Å", -0.01, "between the dislocations"], [1.1, 1.5, 9.0, "13 Zr at 3.05–3.47 Å", -0.01], [6.2, 2.6, 2.4, "12 Zr at 3.00–3.42 Å", -0.02], [1.0, -1.5, -4.2, "11 Zr at 2.95–3.24 Å", -0.17]]}, "structures_in_PBEsol": {"about": "Of the main states. Atoms are given in Å from the guest, with z along the line, and at the core y normal to {1-100}. The crystal's nearest neighbours are 3.17 Å apart. A Löwdin charge depends on its basis, and suits only a comparison of the two places.", "clean_core": {"atoms_unlike_the_crystal's_by_common_neighbour_analysis_in_5.12_ang_of_line": {"other": 16}}, "at_the_core": {"ang_from_the_core's_middle": 4.3, "side": "away from the extra half-plane (stretched)", "clean_site's_Voronoi_volume_percent_over_the_crystal's": 3.7, "nearest_atoms": "12 Zr at 3.08–3.31 Å", "ang_off_its_site": 0.01, "host_atoms_that_moved_over_0.3_bonds": 0, "Lowdin_charge_e": 0.38, "moment_added_to_the_cell_muB": 0.0, "atoms": ["Sc 0.00 0.00 0.00", "Zr 0.00 -1.70 -2.57", "Zr 0.00 -1.70 2.57", "Zr 1.67 0.94 -2.56", "Zr -1.67 0.94 2.56", "Zr -1.67 0.94 -2.56", "Zr 1.67 0.94 2.56", "Zr 1.64 2.76 0.00", "Zr -1.66 2.76 0.00", "Zr -1.65 -2.84 0.00", "Zr 1.67 -2.84 0.00", "Zr -3.31 0.02 0.00", "Zr 3.31 0.02 0.00", "Zr 0.00 3.60 2.56", "Zr 0.00 3.60 -2.56", "Zr -3.34 -1.70 2.56", "Zr -3.34 -1.70 -2.56", "Zr 3.35 -1.69 -2.56", "Zr 3.35 -1.69 2.56"]}, "in_the_perfect_crystal": {"nearest_atoms": "12 Zr at 3.15–3.19 Å", "ang_off_its_site": 0.0, "host_atoms_that_moved_over_0.3_bonds": 0, "Lowdin_charge_e": 0.37, "moment_added_to_the_cell_muB": 0.0, "atoms": ["Sc 0.00 0.00 0.00", "Zr 1.60 -0.92 2.56", "Zr 0.00 1.84 -2.56", "Zr 0.00 1.84 2.56", "Zr 1.60 -0.92 -2.56", "Zr -1.60 -0.92 -2.56", "Zr -1.60 -0.92 2.56", "Zr 3.19 0.00 0.00", "Zr 1.59 -2.77 0.00", "Zr -1.59 -2.77 0.00", "Zr -3.19 0.01 0.00", "Zr -1.60 2.76 0.00", "Zr 1.60 2.76 0.00", "Zr 3.18 1.84 2.56", "Zr 3.18 1.84 -2.56", "Zr 0.00 -3.67 -2.56", "Zr -3.18 1.84 -2.56", "Zr 0.00 -3.68 2.56", "Zr -3.18 1.84 2.56"]}}, "notes_on_the_results": {"doubts": ["The defect is hardly bound or is repelled, so the value is only that of the best place tried, 4 Å from the core's middle, and would tend to zero farther out."]}, "run_times": ["PBEsol relaxation of the host alone in the dipole's cell, with a search for lower electronic states, in our DFT code (648 atoms): 279 s on one H100.", "a search of a defect's sites and shapes, with the learned potential PET-MAD, 2 runs (256 to 648 atoms): 71 to 93 s each on 16 vCPUs (Intel Xeon).", "PBEsol relaxation of the defect in the dipole's cell, with a search for lower electronic states, in our DFT code, 5 runs (648 atoms): 214 to 223 s each on one H100.", "PBEsol single point of the host alone in the dipole's cell, on a finer mesh, in our DFT code (648 atoms): 116 s on one H100.", "PBEsol single point of the defect in the dipole's cell, on a finer mesh, in our DFT code, 3 runs (648 atoms): 128 to 132 s each on one H100.", "r²SCAN single point of the defect in the dipole's cell, with a search for lower electronic states, in our DFT code (648 atoms): 457 s on one H100.", "r²SCAN single point of the host alone in the dipole's cell, with a search for lower electronic states, in our DFT code (648 atoms): 447 s on one H100.", "RPBE single point of the defect in the dipole's cell, with a search for lower electronic states, in our DFT code (648 atoms): 207 s on one H100.", "RPBE single point of the host alone in the dipole's cell, with a search for lower electronic states, in our DFT code (648 atoms): 210 s on one H100.", "PBEsol relaxation of the host alone in the perfect supercell, with a search for lower electronic states, in our DFT code (256 atoms): 39 s on one H100.", "PBEsol relaxation of the defect in the perfect supercell, with a search for lower electronic states, in our DFT code (256 atoms): 44 s on one H100.", "PBEsol single point of the host alone in the perfect supercell, on a finer mesh, in our DFT code (256 atoms): 26 s on one H100.", "PBEsol single point of the defect in the perfect supercell, on a finer mesh, in our DFT code (256 atoms): 35 s on one H100.", "r²SCAN single point of the defect in the perfect supercell, with a search for lower electronic states, in our DFT code (256 atoms): 67 s on one H100.", "r²SCAN single point of the host alone in the perfect supercell, with a search for lower electronic states, in our DFT code (256 atoms): 64 s on one H100.", "RPBE single point of the defect in the perfect supercell, with a search for lower electronic states, in our DFT code (256 atoms): 40 s on one H100.", "RPBE single point of the host alone in the perfect supercell, with a search for lower electronic states, in our DFT code (256 atoms): 40 s on one H100."]}